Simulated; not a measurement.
{"formula": "Pt5B", "space_group": "P2_1/c", "property": "plasma frequency and Fermi velocity", "method": {"name": "r²SCAN", "program": "The DFT code and BoltzTraP2 26.3.1", "known_error": "In our tests on 28 metals, its plasma frequencies missed the measured ones by 13% in the median and were mostly too high, most of all in the magnets Fe and FeSn, at 1.7 and 2.6 times the measured."}, "notes": ["The sums over the Fermi surface are at 300 K, without spin–orbit coupling. The plasma frequency is Drude's, unscreened. All electrons are taken to have one mean free path λ, which isn't calculated. Correlations that make electrons heavier are left out."], "caution": "Some of these results are doubtful; see the notes after them.", "structure": {"cell": {"a": 6.335, "b": 8.381, "c": 8.982, "beta": 134.29}, "sites": [["Pt", "4e", 0.0023, 0.1262, 0.2428], ["Pt", "4e", 0.202, 0.6167, 0.6508], ["Pt", "4e", 0.2073, 0.1254, 0.6531], ["Pt", "4e", 0.3792, 0.1256, 0.0344], ["Pt", "4e", 0.4116, 0.626, 0.048], ["B", "4e", 0.2153, 0.6337, 0.1599]], "relaxed_in": "r²SCAN", "starting_structure": "a guess, made by putting other elements into another crystal's structure, and relaxing or resizing it with learned potentials"}, "values": {"plasma_frequency_eV": 5.01, "rms_fermi_velocity_1e5_m_per_s": 4.41, "resistivity_times_mean_free_path_1e-16_ohm_m2": 9.78, "lowest_plasma_frequency_eV": 4.87, "highest_plasma_frequency_eV": 5.19, "resistivity_times_mean_free_path_along_best_axis_1e-16_ohm_m2": 9.2, "resistivity_times_mean_free_path_along_worst_axis_1e-16_ohm_m2": 10.7}, "ground_state": {"method": "r²SCAN", "program": "dft", "energy_above_hull_meV_per_atom": 45, "magnetic_order": "none"}, "notes_on_the_results": {"notes": ["The plasma frequency is 5.19 eV at 8° from the normal to the ab plane, 4.98 at 8° from a and 4.87 along b, with a root mean square of 5.01. On their own k-mesh, these sums have 0.70 states per eV and atom at the Fermi level.", "The resistivity times λ is 9.20 × 10⁻¹⁶ Ω m² at 9° from the normal to the ab plane, 9.60 at 9° from a and 10.7 along b, with a harmonic mean of 9.78.", "A check of the slopes at some points suggests that the interpolation makes the plasma frequency about 4% too low."]}, "run_times": {"this_property": ["r²SCAN single point with band energies, 36 runs (24 atoms, 144 k-points): from 31 s (bands at 73 k-points) to 1.9 min (bands at 525 k-points) on 16 vCPUs (AMD EPYC), summing to 48 min.", "BoltzTraP2, band interpolation and Boltzmann transport, 4 runs (24 atoms, 16 bands): from 6 s (73 irreducible k-points) to 16 s (1,266 irreducible k-points) on 4 vCPUs (AMD EPYC), summing to 39 s.", "BoltzTraP2, band interpolation and Boltzmann transport, 2 runs (24 atoms, 16 bands): 34 s (3,488 irreducible k-points) and 11 min (9,442 irreducible k-points) on 32 vCPUs (AMD EPYC).", "Together these used 19 vCPU-hours."]}}